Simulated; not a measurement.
{"material": "I4₁/amd TiO₂(112) on Cm AlGa₃N₄(010) [wurtzite (11-20)]", "family": "junctions of semiconductors and insulators", "design": {"substrate": "AlGa3N4", "film": "TiO2 I4_1/amd", "fit": 1}, "method": "One abrupt interface between two stoichiometric slabs in vacuum, at 0 K, with the film strained to the substrate. Indices are on the axes of each space group's standard setting. Each crystal was relaxed beforehand in r²SCAN+rVV10 in VASP. The learned potential PET-MAD ranked its faces and endings, and with D3 chose the arrangement, and but for magnetic metals and some other magnets set the film's thinning and inner displacements and each slab's far face, which DFT holds as they are. r²SCAN+rVV10 in our DFT code (PAW, 480 eV, dipole correction) relaxed up to 6 Å on each side of the interface, and the same atoms of each slab alone, for up to three pairs of endings. The values are those of the pair with the highest work of separation less the cost of its two cuts, which is the potential's less what the bare slabs gain in DFT. Band edges are those of the unstrained bulk crystals in HSE06, plus any spin–orbit shift from r²SCAN in VASP, lined up by the atoms' potentials in each slab's middle, and followed to the interface along any field there.", "check_against_measurements": {"summary": "The valence offsets were compared with published measurements on 103 pairs, whatever face was measured, and the conduction offsets on 40, many of them derived from measured gaps. They were 0.91 and 0.93 eV off (root mean square). Half of the valence offsets were within 0.38 eV, but 19 missed by over 1 eV, and the worst by 3.9 eV. Sorted afterwards, those with a face that is said to be made neutral by a partly filled plane, or with a warning of a field, did no better than predicting no change, and those with a gap of over 6 eV were about 1.2 eV off. The work and the dipole are unchecked. About a fifth of the library was added after this comparison: most of its magnets, ordered alloys and semimetals, every crystal of over 24 atoms, and those with Pr, Nd or a noble gas.", "properties": {"valence offset": {"bar": "missed, with a mean error in a change of 0.92 eV, against a bar of 0.35 and 1.76 for predicting no change", "least_change_taken_as_resolved": "0.95 eV"}, "conduction offset": {"bar": "missed, with a mean error in a change of 0.70 eV, against a bar of 0.35 and 1.42 for predicting no change", "least_change_taken_as_resolved": "0.95 eV"}}}, "known_limit": "Our DFT code often warns that a k-mesh, which is shifted off Γ, lacks the crystal's symmetry. For 107 bulk crystals with that warning, the HSE06 gaps were within 0.1 eV of VASP's. Its effect on the slabs is untested.", "warnings": ["AlGa₃N₄ is a small ordered cell, which stands for a crystal whose mixed atoms are usually disordered. Its gap and band edges may differ from a random one's by a few tenths of an eV.", "Nothing tests how far the two crystals would react in time, or whether this interface could be grown. Other faces, endings or oxygen contents can give very different values."], "substrate": {"formula": "AlGa3N4", "space_group": "Cm", "lattice_lengths_A": [11.642, 3.161, 5.475], "face": "(010)", "cells_in_the_ending": 1, "outer_planes_before_relaxing": "AlGa₃N₄, AlGa₃N₄ at 1.6 Å", "on_the_relaxed_bare_face": "each element's outermost atom lies at a depth of 0.0 Å for N, 0.2 Å for Ga and 0.3 Å for Al", "hse06_gap_eV": 3.73, "r2scan_rvv10_gap_without_spin_orbit_coupling_eV": 2.87, "spin_orbit_coupling_included": true, "bare_ionisation_energy_eV": 6.68, "bare_electron_affinity_eV": 2.95}, "film": {"formula": "TiO2", "space_group": "I4_1/amd", "lattice_lengths_A": [3.785, 3.785, 9.516], "face": "(112)", "cells_in_the_ending": 1, "outer_planes_before_relaxing": "O₂, Ti₂ at 1.0 Å, O₂ at 1.9 Å, O₂ at 2.3 Å", "on_the_relaxed_bare_face": "each element's outermost atom lies at a depth of 0.0 Å for O and 1.0 Å for Ti", "note": "The lattice lengths are the unstrained crystal's, and the bare levels the strained film's.", "hse06_gap_eV": 3.59, "r2scan_rvv10_gap_without_spin_orbit_coupling_eV": 2.48, "spin_orbit_coupling_included": false, "bare_ionisation_energy_eV": 8.74, "bare_electron_affinity_eV": 5.15}, "fit": "2 cells of TiO₂(112) on 1 of AlGa₃N₄(010), with [11-1] along [001], in 56.3 Å² and 192 atoms; the film is strained by +0.3% and −4.0% in the plane and +2.6% along its normal", "values": {"valence_offset_eV": -1.03, "conduction_offset_eV": -1.17, "work_of_separation_J_per_m2": 2.3, "shortest_distance_across_A": 1.75, "interface_dipole_eV": 1.02, "alignment": "staggered (type II), with the lower conduction edge in TiO₂ and the higher valence edge in AlGa₃N₄"}, "standard_errors": {}, "definitions": {"valence_offset_eV": "The film's valence edge less the substrate's.", "conduction_offset_eV": "The film's conduction edge less the substrate's.", "work_of_separation_J_per_m2": "The energy to part the interface into two relaxed slabs, with the film still strained.", "shortest_distance_across_A": "The shortest distance between an atom of the substrate and one of the film.", "interface_dipole_eV": "How far joining raises the film's levels against the substrate's, from where a common vacuum level puts them."}, "search": ["the learned potential PET-MAD, with D3's dispersion, relaxed 32 placings, and has a work of separation of 2.30 J/m² for this one", "AlGa₃N₄ ends, before relaxing and in one cell of its face, in AlGa₃N₄, AlGa₃N₄ at 1.6 Å", "TiO₂ ends, before relaxing and in one cell of its face, in O₂, Ti₂ at 1.0 Å, O₂ at 1.9 Å, O₂ at 2.3 Å", "AlGa₃N₄'s indices are on its ordered cell's axes, and its (010) is the (11-20) face of its parent wurtzite"], "other_endings": [], "bonding": "shortest distance across 1.75 Å (O–Al, the film's atom first); contacts within 1.17 times their covalent radii and 0.7 Å of both atoms' shortest: O–Al 1.8 per nm² at 1.75 Å, O–Ga 5.3 per nm² at 1.85–1.87 Å, Ti–N 7.1 per nm² at 2.14–2.19 Å", "structure": {"cell_A": [[5.475, 0.0, 0.0], [0.001, 10.274, 0.0], [0.0, 0.0, 50.4]], "symbols": "Ga Ga Ga Al N N N N Ga Ga Ga Al N N N N Ga Ga Ga Al N N N N Ga Ga Ga Al N N N N Ga Ga Ga Al N N N N Ga Ga Ga Al N N N N Ga Ga Ga Al N N N N Ga Ga Ga Al N N N N Ga Ga Ga Al N N N N Ga Ga Ga Al N N N N Ga Ga Ga Al N N N N Ga Ga Ga Al N N N N O O Ti Ti O O O O Ti Ti O O O O Ti Ti O O O O Ti Ti O O O O Ti Ti O O O O Ti Ti O O O O Ti Ti O O O O Ti Ti O O O O Ti Ti O O O O Ti Ti O O O O Ti Ti O O O O Ti Ti O O O O Ti Ti O O O O Ti Ti O O O O Ti Ti O O O O Ti Ti O O", "substrate_atoms": 96, "positions_from_the_learned_potential_A": [[2.54, 5.03, 6.92], [1.08, 2.45, 6.94], [2.56, 10.17, 6.93], [1.09, 7.61, 6.96], [2.76, 3.22, 6.78], [0.88, 0.65, 6.67], [2.71, 8.36, 6.73], [0.9, 5.85, 6.72], [5.45, 0.0, 8.24], [3.67, 7.72, 8.25], [5.46, 5.15, 8.24], [3.66, 2.59, 8.27], [0.04, 8.32, 8.31], [3.65, 5.78, 8.28], [5.44, 3.2, 8.29], [3.65, 0.69, 8.28], [2.73, 5.14, 9.89], [0.92, 2.58, 9.9], [2.74, 0.01, 9.9], [0.92, 7.72, 9.9], [2.78, 3.17, 9.88], [0.9, 0.63, 9.86], [2.71, 8.34, 9.88], [0.91, 5.81, 9.87], [5.48, 10.27, 11.46], [3.65, 7.72, 11.46], [0.01, 5.16, 11.46], [3.65, 2.59, 11.46], [0.04, 8.31, 11.46], [3.65, 5.77, 11.46], [5.44, 3.21, 11.46], [3.66, 0.69, 11.46], [2.74, 5.14, 13.04], [0.91, 2.58, 13.04], [2.75, 0.02, 13.04], [0.92, 7.72, 13.04], [2.78, 3.17, 13.04], [0.91, 0.64, 13.04], [2.7, 8.34, 13.04], [0.92, 5.83, 13.04], [5.48, 10.27, 14.62], [3.65, 7.72, 14.62], [0.01, 5.16, 14.62], [3.65, 2.59, 14.62], [0.04, 8.31, 14.62], [3.65, 5.77, 14.62], [5.44, 3.21, 14.62], [3.66, 0.69, 14.62], [2.74, 5.14, 16.2], [0.91, 2.58, 16.2], [2.75, 0.02, 16.2], [0.92, 7.72, 16.2], [2.78, 3.17, 16.2], [0.91, 0.64, 16.2], [2.7, 8.34, 16.2], [0.92, 5.83, 16.2], [5.48, 10.27, 17.78], [3.65, 7.72, 17.78], [0.01, 5.16, 17.78], [3.65, 2.59, 17.78], [0.04, 8.31, 17.78], [3.65, 5.77, 17.78], [5.44, 3.21, 17.78], [3.66, 0.69, 17.78], [2.74, 5.14, 19.36], [0.92, 2.59, 19.36], [2.75, 0.03, 19.36], [0.92, 7.72, 19.36], [2.78, 3.18, 19.35], [0.91, 0.64, 19.35], [2.7, 8.35, 19.34], [0.92, 5.82, 19.35], [5.47, 0.0, 20.92], [3.67, 7.72, 20.89], [0.01, 5.16, 20.93], [3.67, 2.59, 20.9], [0.05, 8.32, 20.94], [3.65, 5.78, 20.95], [5.46, 3.2, 20.95], [3.65, 0.69, 20.94], [2.72, 5.16, 22.56], [0.95, 2.58, 22.55], [2.73, 0.05, 22.55], [0.94, 7.72, 22.54], [2.79, 3.21, 22.46], [0.9, 0.64, 22.49], [2.7, 8.37, 22.45], [0.91, 5.83, 22.5], [5.43, 10.26, 24.04], [3.76, 7.72, 23.85], [5.45, 5.13, 24.05], [3.76, 2.6, 23.9], [0.1, 8.35, 24.11], [3.63, 5.79, 24.16], [0.04, 3.22, 24.13], [3.64, 0.71, 24.13], [0.56, 8.88, 43.73], [3.3, 10.1, 43.72], [4.52, 9.03, 42.74], [1.78, 9.94, 42.74], [5.38, 10.21, 41.74], [2.64, 8.76, 41.74], [2.02, 6.25, 41.4], [4.75, 7.58, 41.4], [0.35, 6.33, 40.39], [3.08, 7.51, 40.39], [1.36, 7.55, 39.39], [4.09, 6.29, 39.39], [3.4, 8.85, 39.01], [0.66, 10.12, 39.01], [1.69, 8.82, 38.02], [4.43, 10.15, 38.02], [2.71, 10.11, 37.02], [5.46, 8.88, 37.01], [4.72, 6.3, 36.62], [1.98, 7.53, 36.63], [3.01, 6.25, 35.62], [0.27, 7.58, 35.62], [4.03, 7.54, 34.63], [1.3, 6.31, 34.62], [0.57, 8.87, 34.23], [3.3, 10.09, 34.24], [4.32, 8.82, 33.23], [1.59, 10.15, 33.23], [5.34, 10.11, 32.23], [2.61, 8.88, 32.22], [1.88, 6.3, 31.83], [4.61, 7.53, 31.84], [0.17, 6.25, 30.83], [2.9, 7.58, 30.84], [1.18, 7.57, 29.89], [3.92, 6.31, 29.83], [3.23, 8.85, 29.42], [0.45, 10.1, 29.46], [1.49, 8.83, 28.44], [4.21, 10.16, 28.45], [2.53, 10.06, 27.43], [5.31, 9.02, 27.35], [4.47, 6.32, 27.06], [1.59, 7.43, 27.2], [2.71, 6.27, 26.06], [5.43, 7.59, 26.13], [3.46, 8.01, 25.66], [0.99, 6.04, 25.32], [0.56, 3.74, 43.73], [3.3, 4.96, 43.72], [4.52, 3.9, 42.74], [1.78, 4.8, 42.74], [5.38, 5.07, 41.74], [2.64, 3.63, 41.74], [2.02, 1.11, 41.4], [4.75, 2.45, 41.4], [0.35, 1.19, 40.39], [3.08, 2.37, 40.39], [1.36, 2.42, 39.39], [4.09, 1.15, 39.39], [3.4, 3.71, 39.01], [0.66, 4.99, 39.01], [1.69, 3.68, 38.02], [4.43, 5.01, 38.02], [2.71, 4.97, 37.02], [5.46, 3.74, 37.01], [4.72, 1.16, 36.62], [1.98, 2.39, 36.63], [3.01, 1.12, 35.62], [0.27, 2.44, 35.62], [4.03, 2.4, 34.63], [1.3, 1.17, 34.62], [0.57, 3.73, 34.23], [3.3, 4.96, 34.24], [4.32, 3.68, 33.23], [1.59, 5.01, 33.23], [5.34, 4.97, 32.23], [2.61, 3.74, 32.22], [1.88, 1.16, 31.83], [4.61, 2.39, 31.84], [0.16, 1.12, 30.83], [2.9, 2.44, 30.84], [1.18, 2.43, 29.88], [3.92, 1.17, 29.82], [3.22, 3.72, 29.42], [0.45, 4.96, 29.45], [1.49, 3.69, 28.44], [4.22, 5.02, 28.45], [2.53, 4.92, 27.43], [5.3, 3.87, 27.35], [4.45, 1.19, 27.05], [1.59, 2.29, 27.19], [2.7, 1.13, 26.05], [5.44, 2.45, 26.13], [3.42, 2.86, 25.6], [0.99, 0.9, 25.31]], "relaxed_positions_A": [[2.54, 5.03, 6.92], [1.08, 2.45, 6.94], [2.56, 10.17, 6.93], [1.09, 7.61, 6.96], [2.76, 3.22, 6.78], [0.88, 0.65, 6.67], [2.71, 8.36, 6.73], [0.9, 5.85, 6.72], [5.45, 0.0, 8.24], [3.67, 7.72, 8.25], [5.46, 5.15, 8.24], [3.66, 2.59, 8.27], [0.04, 8.32, 8.31], [3.65, 5.78, 8.28], [5.44, 3.2, 8.29], [3.65, 0.69, 8.28], [2.73, 5.14, 9.89], [0.92, 2.58, 9.9], [2.74, 0.01, 9.9], [0.92, 7.72, 9.9], [2.78, 3.17, 9.88], [0.9, 0.63, 9.86], [2.71, 8.34, 9.88], [0.91, 5.81, 9.87], [5.48, 10.27, 11.46], [3.65, 7.72, 11.46], [0.01, 5.16, 11.46], [3.65, 2.59, 11.46], [0.04, 8.31, 11.46], [3.65, 5.77, 11.46], [5.44, 3.21, 11.46], [3.66, 0.69, 11.46], [2.74, 5.14, 13.04], [0.91, 2.58, 13.04], [2.75, 0.02, 13.04], [0.92, 7.72, 13.04], [2.78, 3.17, 13.04], [0.91, 0.64, 13.04], [2.7, 8.34, 13.04], [0.92, 5.83, 13.04], [5.48, 10.27, 14.62], [3.65, 7.72, 14.62], [0.01, 5.16, 14.62], [3.65, 2.59, 14.62], [0.04, 8.31, 14.62], [3.65, 5.77, 14.62], [5.44, 3.21, 14.62], [3.66, 0.69, 14.62], [2.74, 5.14, 16.2], [0.91, 2.58, 16.2], [2.75, 0.02, 16.2], [0.92, 7.72, 16.2], [2.78, 3.17, 16.2], [0.91, 0.64, 16.2], [2.7, 8.34, 16.2], [0.92, 5.83, 16.2], [5.48, 10.27, 17.78], [3.65, 7.72, 17.78], [0.01, 5.16, 17.78], [3.65, 2.59, 17.78], [0.04, 8.31, 17.78], [3.65, 5.77, 17.78], [5.44, 3.21, 17.78], [3.66, 0.69, 17.78], [2.74, 5.14, 19.37], [0.92, 2.58, 19.36], [2.74, 0.03, 19.36], [0.92, 7.72, 19.36], [2.78, 3.18, 19.35], [0.91, 0.64, 19.35], [2.7, 8.35, 19.34], [0.92, 5.82, 19.36], [5.47, 0.0, 20.93], [3.66, 7.72, 20.89], [0.0, 5.16, 20.93], [3.67, 2.59, 20.9], [0.05, 8.31, 20.95], [3.64, 5.78, 20.96], [5.46, 3.2, 20.96], [3.65, 0.69, 20.95], [2.72, 5.15, 22.57], [0.95, 2.57, 22.55], [2.73, 0.04, 22.56], [0.94, 7.72, 22.54], [2.79, 3.2, 22.47], [0.9, 0.64, 22.5], [2.7, 8.37, 22.46], [0.9, 5.82, 22.51], [5.43, 10.26, 24.06], [3.76, 7.71, 23.86], [5.44, 5.13, 24.07], [3.76, 2.59, 23.91], [0.1, 8.35, 24.11], [3.63, 5.79, 24.17], [0.05, 3.22, 24.14], [3.64, 0.71, 24.13], [0.58, 8.88, 43.74], [3.32, 10.1, 43.74], [4.54, 9.04, 42.76], [1.8, 9.94, 42.76], [5.4, 10.21, 41.76], [2.66, 8.77, 41.76], [2.04, 6.25, 41.42], [4.77, 7.59, 41.42], [0.37, 6.33, 40.4], [3.11, 7.51, 40.4], [1.38, 7.56, 39.41], [4.12, 6.29, 39.41], [3.42, 8.85, 39.03], [0.68, 10.13, 39.03], [1.71, 8.83, 38.03], [4.45, 10.15, 38.04], [2.73, 10.11, 37.04], [5.48, 8.88, 37.03], [4.75, 6.3, 36.64], [2.0, 7.53, 36.65], [3.03, 6.26, 35.64], [0.29, 7.58, 35.64], [4.05, 7.54, 34.64], [1.32, 6.31, 34.63], [0.59, 8.87, 34.24], [3.32, 10.1, 34.25], [4.35, 8.83, 33.25], [1.61, 10.15, 33.25], [5.37, 10.11, 32.25], [2.63, 8.88, 32.24], [1.9, 6.3, 31.85], [4.64, 7.53, 31.86], [0.19, 6.26, 30.85], [2.92, 7.58, 30.85], [1.19, 7.58, 29.91], [3.93, 6.29, 29.86], [3.24, 8.84, 29.43], [0.47, 10.11, 29.46], [1.5, 8.83, 28.46], [4.22, 10.16, 28.46], [2.55, 10.05, 27.43], [5.32, 9.04, 27.35], [4.45, 6.34, 27.09], [1.59, 7.42, 27.22], [2.7, 6.29, 26.09], [5.43, 7.6, 26.14], [3.45, 8.01, 25.66], [0.98, 6.05, 25.34], [0.58, 3.75, 43.74], [3.32, 4.96, 43.74], [4.54, 3.9, 42.76], [1.8, 4.8, 42.76], [5.4, 5.07, 41.76], [2.66, 3.63, 41.76], [2.04, 1.12, 41.42], [4.77, 2.45, 41.42], [0.37, 1.19, 40.4], [3.1, 2.37, 40.4], [1.38, 2.42, 39.41], [4.11, 1.15, 39.41], [3.42, 3.71, 39.03], [0.68, 4.99, 39.03], [1.71, 3.69, 38.03], [4.45, 5.01, 38.04], [2.73, 4.97, 37.04], [5.48, 3.74, 37.03], [4.75, 1.16, 36.64], [2.0, 2.39, 36.65], [3.03, 1.12, 35.64], [0.29, 2.45, 35.64], [4.05, 2.4, 34.64], [1.32, 1.18, 34.63], [0.59, 3.73, 34.24], [3.32, 4.96, 34.25], [4.35, 3.69, 33.25], [1.61, 5.01, 33.25], [5.36, 4.97, 32.25], [2.63, 3.74, 32.24], [1.9, 1.16, 31.85], [4.63, 2.39, 31.86], [0.19, 1.12, 30.85], [2.92, 2.45, 30.85], [1.19, 2.44, 29.9], [3.93, 1.16, 29.85], [3.24, 3.71, 29.43], [0.47, 4.97, 29.45], [1.5, 3.69, 28.46], [4.22, 5.03, 28.47], [2.55, 4.91, 27.43], [5.31, 3.89, 27.35], [4.44, 1.22, 27.08], [1.59, 2.28, 27.21], [2.7, 1.14, 26.07], [5.44, 2.46, 26.15], [3.42, 2.85, 25.6], [0.98, 0.9, 25.33]], "largest_force_eV_per_A": 0.019}, "run_times": ["structure search with the learned potential PET-MAD and D3 (192 atoms): 571 s on 16 vCPUs (AMD EPYC).", "r²SCAN+rVV10 potentials and edges of a bulk crystal in our DFT code, 2 runs (6 to 8 atoms): 7 to 8 s each on 16 vCPUs (Intel Xeon).", "HSE06 band edges of a bulk crystal in our DFT code, 2 runs (6 to 8 atoms): 8 to 14 s each on 16 vCPUs (AMD EPYC, Intel Xeon).", "r²SCAN+rVV10 relaxation of a slab in our DFT code, 3 runs (96 to 192 atoms): 69 to 751 s each on 16 vCPUs (Intel Xeon).", "r²SCAN+rVV10 single point of a slab in our DFT code, 3 runs (96 to 192 atoms): 72 to 159 s each on 16 vCPUs (Intel Xeon)."]}